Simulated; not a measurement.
{"formula": "Y3Cu4Zn2", "space_group": "Amm2", "property": "plasma frequency and Fermi velocity", "method": {"name": "r²SCAN", "program": "The DFT code and BoltzTraP2 26.3.1", "known_error": "In our tests on 28 metals, its plasma frequencies missed the measured ones by 13% in the median and were mostly too high, most of all in the magnets Fe and FeSn, at 1.7 and 2.6 times the measured."}, "notes": ["BoltzTraP2 interpolated the bands from 1417 irreducible k-points. The sums over the Fermi surface are at 300 K, without spin–orbit coupling. The plasma frequency is Drude's, unscreened. All electrons are taken to have one mean free path λ, which isn't calculated. Correlations that make electrons heavier are left out."], "structure": {"cell": {"a": 3.84, "b": 12.182, "c": 7.022}, "sites": [["Y", "2a", 0, 0, 0], ["Y", "4d", 0, 0.2024, 0.3748], ["Cu", "2a", 0, 0, 0.5834], ["Cu", "2b", 0.5, 0, 0.3438], ["Cu", "4e", 0.5, 0.1673, 0.0793], ["Zn", "4e", 0.5, 0.1184, 0.7002]], "relaxed_in": "r²SCAN", "starting_structure": "a guess, made by putting other elements into another crystal's structure, and relaxing or resizing it with learned potentials"}, "values": {"plasma_frequency_eV": 4.1, "rms_fermi_velocity_1e5_m_per_s": 4.19, "resistivity_times_mean_free_path_1e-16_ohm_m2": 13.3, "lowest_plasma_frequency_eV": 3.03, "highest_plasma_frequency_eV": 5.54, "resistivity_times_mean_free_path_along_best_axis_1e-16_ohm_m2": 7.52, "resistivity_times_mean_free_path_along_worst_axis_1e-16_ohm_m2": 22.0}, "ground_state": {"method": "r²SCAN", "program": "dft", "energy_above_hull_meV_per_atom": 24, "magnetic_order": "none"}, "notes_on_the_results": {"notes": ["The plasma frequency is 5.54 eV along a, 3.24 along b and 3.03 along c, with a root mean square of 4.10. On their own k-mesh, these sums have 0.67 states per eV and atom at the Fermi level.", "The resistivity times λ is 7.52 × 10⁻¹⁶ Ω m² along a, 21.0 along b and 22.0 along c, with a harmonic mean of 13.3."]}, "run_times": {"this_property": ["r²SCAN single point with band energies (9 atoms, 300 k-points, bands at 92 k-points): 28 s on 4 vCPUs (AMD EPYC).", "r²SCAN single point with band energies, 7 runs (9 atoms, 300 k-points): from 16 s (bands at 210 k-points) to 38 s (bands at 708 k-points) on 16 vCPUs (AMD EPYC), summing to 3.2 min.", "BoltzTraP2, band interpolation and Boltzmann transport, 4 runs (9 atoms, 7 bands): from 5 s (92 irreducible k-points) to 13 s (1,417 irreducible k-points) on 4 vCPUs (AMD EPYC), summing to 31 s.", "Together these used 55 vCPU-minutes."]}}